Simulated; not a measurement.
{"formula": "Mg2PdO4", "space_group": "Cmmm", "property": "elastic stiffness", "method": {"name": "r²SCAN, from the stresses under strains of about 1% with the atoms relaxed, at 0 K", "program": "dft", "known_error": "In our tests of r²SCAN on semiconductors and insulators without moments, the bulk modulus was typically 6% from the measured one (167 crystals), and the shear modulus 4%, mostly too high (57)."}, "notes": ["The constants are the independent ones, in Voigt's notation, with x along a and y in the plane of a and b.", "The first three moduli are a polycrystal's, as Hill's means of Reuss's and Voigt's bounds, and they give the sound speeds and the Debye temperature. The hydrostatic bulk modulus is a single crystal's, in the limit of zero pressure. The minimum conductivity is Cahill's estimate of what vibrations alone would carry in the same solid fully disordered, at high temperature, and isn't the crystal's.", "An elastically stable crystal can still have unstable vibrations.", "The remaining notes are on the crystal's structure and ground state.", "In our tests on compounds of Rh, Ir, Pd, Pt or Au with oxygen or a halogen, the gap in r²SCAN was typically 30 to 50% narrower than HSE06's, which may itself be too wide."], "values": {"bulk_modulus_GPa": 123, "shear_modulus_GPa": 79.2, "young_modulus_GPa": 196, "poisson_ratio": 0.24, "elastically_stable": true, "elastic_constants_GPa": {"C11": 207, "C12": 65.2, "C13": 43.1, "C22": 242, "C23": 66.0, "C33": 330, "C44": 75.7, "C55": 64.6, "C66": 65.6}, "density_g_per_cm3": 4.8, "hydrostatic_bulk_modulus_GPa": 121, "bulk_modulus_bounds_GPa": [121, 125], "shear_modulus_bounds_GPa": [77.0, 81.5], "universal_anisotropy_index": 0.33, "bulk_over_shear_modulus": 1.56, "young_moduli_along_x_y_z_GPa": [187, 213, 308], "linear_compressibilities_along_x_y_z_per_TPa": [3.59, 2.6, 2.04], "longitudinal_sound_speed_km_per_s": 6.91, "transverse_sound_speed_km_per_s": 4.06, "mean_sound_speed_km_per_s": 4.5, "debye_temperature_K": 606, "minimum_lattice_thermal_conductivity_W_per_m_K": 1.7}, "structure": {"cell": {"a": 5.951, "b": 8.487, "c": 3.001}, "sites": [["Mg", "4e", 0.25, 0.25, 0], ["Pd", "2c", 0.5, 0, 0.5], ["O", "4g", 0.2777, 0, 0], ["O", "4j", 0, 0.2635, 0.5]], "relaxed_in": "r²SCAN", "starting_structure": "a guess, made by putting other elements into another crystal's structure, and relaxing or resizing it with learned potentials"}, "ground_state": {"method": "r²SCAN", "program": "dft", "energy_above_hull_meV_per_atom": 0, "magnetic_order": "none"}, "run_times": {"this_property": ["r²SCAN relaxation in a fixed cell for the elastic constants, 7 runs (7 atoms, 240 k-points): from 7 s (1 step) to 16 s (4 steps) on 4 vCPUs (AMD EPYC), summing to 88 s."]}}